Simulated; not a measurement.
{"formula": "LiSr2TcN4", "space_group": "P2_1/m", "property": "effective masses", "method": {"name": "r²SCAN without spin–orbit coupling or phonons, as the bare bands' conductivity masses, averaged over each edge's carriers at 300 K", "program": "The DFT code and BoltzTraP2 26.3.1", "known_error": "In our tests against HSE06 with spin–orbit coupling, r²SCAN's mean masses were 8% off for the electrons of 12 semiconductors and 13% off for the holes of nine, which were mostly too light."}, "notes": ["A carrier's mass is the harmonic mean over directions.", "The distance to the next band is the least at one k-point, among the states within 0.1 eV of the edge.", "Coordinates of k are in the reciprocal axes of the conventional cell.", "The remaining notes are on the crystal's structure and ground state.", "The gap in r²SCAN is typically 20 to 30% too narrow, by our tests."], "structure": {"cell": {"a": 6.14, "b": 5.811, "c": 6.879, "beta": 106.35}, "sites": [["Li", "2e", 0.193, 0.25, 0.3102], ["Sr", "2e", 0.721, 0.25, 0.4327], ["Sr", "2e", 0.76, 0.25, 0.9433], ["Tc", "2e", 0.2157, 0.25, 0.7977], ["N", "2e", 0.3791, 0.25, 0.0605], ["N", "2e", 0.3989, 0.25, 0.6288], ["N", "4f", 0.0293, 0.0055, 0.7477]], "relaxed_in": "r²SCAN", "starting_structure": "a guess, made by putting other elements into another crystal's structure, and relaxing or resizing it with learned potentials"}, "values": {"electron_mass_mₑ": 0.86, "electron_masses_by_direction_mₑ": {"at 10° from c": 0.63, "along b": 0.74, "at 10° from the normal to the bc plane": 1.8}, "electron_density_of_states_mass_mₑ": 0.93, "effective_density_of_conduction_states_at_300_K_per_cm3": 2.3e+19, "conduction_bottom_at": "Γ", "distance_to_the_next_conduction_band_eV": 0.93, "hole_mass_mₑ": 2.0, "hole_masses_by_direction_mₑ": {"along b": 0.91, "at 19° from the normal to the ab plane": 4.2, "at 19° from a": 7.5}, "hole_density_of_states_mass_mₑ": 4.4, "effective_density_of_valence_states_at_300_K_per_cm3": 2.3e+20, "valence_top_at": "near k = (0.51, 0, −0.26)", "distance_to_the_next_valence_band_eV": 0.21}, "ground_state": {"method": "r²SCAN", "program": "dft", "energy_above_hull_meV_per_atom": 0, "magnetic_order": "none"}, "run_times": {"this_property": ["r²SCAN single point with band energies, 5 runs (16 atoms, 40 k-points): from 6 s (bands at 258 k-points) to 17 s (bands at 320 k-points) on 16 vCPUs, summing to 52 s.", "r²SCAN single point with band energies (16 atoms, 40 k-points, bands at 1 k-point): 14 s on 4 vCPUs (Intel Xeon).", "BoltzTraP2, band interpolation and Boltzmann transport (16 atoms, 4 bands, 557 irreducible k-points): 7 s on 4 vCPUs (Intel Xeon).", "Together these used 15 vCPU-minutes."]}}